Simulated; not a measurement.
{"formula": "ScMn4Si2", "space_group": "Cmmm", "property": "orbital make-up of the electronic states", "method": {"name": "r²SCAN, with Löwdin's projections of the states", "program": "our DFT code", "known_error": "In our tests on 61 crystals, our DFT code and VASP agreed within 0.05 eV on a centre and 1 point on a share nine times in ten, but another choice of orbitals often changes a share by 10 to 60% of itself, and typically moves a centre by 0.1 eV, or by 0.3 for an early metal's d and 0.7 for a metal's p."}, "notes": ["Our DFT code projects the states on free atoms' orbitals, made orthogonal by Löwdin's method, and our own script averages over energy, so counts and shares are approximate.", "A shell's centre is the mean energy of the middle 80% of its filled states, over all its element's atoms, and its marks are the means around their 10% and 90% points. Its count includes its share of the bonds, so a formally empty shell has one too.", "Energies are from the Fermi level, and states are counted down to −12 eV, or −17 for Sc 3d and Si 3p. A shell may have gaps between its marks, so its centre is a mean and needn't be a level. Weight in a distant band can pull a mark far out, and the centre too.", "Densities of states are of both spins, and are converged to about 5%, except beside narrow peaks and in dips. Those at the Fermi level are averaged over about 0.1 eV, so beside a steep edge they take in its tail.", "The rest of the states lies in shells that aren't named, such as most elements' outer s, or in no orbital, as between the atoms. Most metals' empty p shells aren't projected on, so their neighbours' counts and shares take in part of that weight.", "The d shell of Sc is wide enough to take in part of the neighbours' states, so its weight in the filled states and at the Fermi level can be too high.", "The remaining notes are on the crystal's structure and ground state.", "r²SCAN can give a metal moments that are too large, or that the real one lacks, and can choose the wrong order.", "r²SCAN's large moments on Mn made several metals' volumes over 5% too large in our tests."], "caution": "The crystal's structure or ground state is in some doubt; see the notes after the results.", "values": {"filled_shells": {"Sc 3d": {"electrons_per_atom": 1.9, "centre_eV": -2.31, "lower_mark_eV": -6.5, "upper_mark_eV": -0.4}, "Mn 3d": {"electrons_per_atom": 5.7, "centre_eV": -2.87, "lower_mark_eV": -4.5, "upper_mark_eV": -0.9}, "Si 3p": {"electrons_per_atom": 3.3, "centre_eV": -3.77, "lower_mark_eV": -6.8, "upper_mark_eV": -1.3}}, "states_at_the_fermi_level_per_eV_per_atom": 0.35, "mean_states_per_eV_per_atom_in_ranges_from_the_fermi_level": {"−1.5 to 0 eV": 0.6, "−0.3 to 0 eV": 0.41, "0 to 0.3 eV": 0.32, "0 to 1.5 eV": 0.92}, "shares_at_the_fermi_level_percent": {"Mn 3d": 62, "Sc 3d": 17, "Si 3p": 9, "the rest": 12}, "states_at_the_fermi_level_per_eV_per_atom_of_its_element": {"Sc 3d": 0.4, "Mn 3d": 0.38, "Si 3p": 0.11}}, "structure": {"cell": {"a": 3.736, "b": 14.125, "c": 3.874}, "sites": [["Sc", "2a", 0, 0, 0], ["Mn", "4i", 0, 0.3156, 0], ["Mn", "4j", 0, 0.1868, 0.5], ["Si", "4j", 0, 0.4181, 0.5]], "relaxed_in": "r²SCAN", "starting_structure": "a guess, made by putting other elements into a structure that a learned potential had relaxed, and scaling its cell"}, "ground_state": {"method": "r²SCAN", "program": "our DFT code", "energy_above_hull_meV_per_atom": 81, "magnetic_order": "antiferromagnetic"}, "notes_on_the_results": {"notes": ["Within 1.5 eV of the Fermi level the density of states, per eV and atom and averaged over about 0.1 eV, is highest (1.51) at +0.80 eV. Within 1.5 eV of the Fermi level it is lowest (0.32) at +0.15 eV.", "The remaining notes are on the crystal's structure and ground state.", "Another structure of this formula, one built by analogy with a form of ScFe₄Si₂, in space group P4_2/mnm, lies 47 meV per atom below the crystal."]}, "run_times": {"this_property": ["Our DFT code, r²SCAN single point with density of states (14 atoms, 270 k-points, 1,530-point k-mesh for the density of states, spin-polarised): 79 s on 16 vCPUs (Intel Xeon)."]}}